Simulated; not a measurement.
{"formula": "Ti2Mn3Al", "space_group": "P6_3/mmc", "property": "magnetic ordering temperature, exchange couplings and magnons", "method": {"name": "r²SCAN linear response, with a classical Monte Carlo", "program": "The DFT code and UppASD 6.0.2"}, "notes": ["The spins are turned slightly, with all the electrons free to relax, and the energy is mapped on E = −Σ J e·e over pairs of unit vectors, so a positive J favours parallel spins.", "The model leaves out anisotropy, which can hold a collinear order against a small gain.", "The Curie–Weiss temperature is much rougher than an ordering temperature, and can have the wrong sign where couplings compete.", "A coupling's neighbours are the number of such pairs that an atom of its first site has, on average.", "The remaining notes are on the crystal's structure and ground state.", "A non-collinear magnetic order, of which none was calculated, may be lower.", "r²SCAN can give a metal moments that are too large, or that the real one lacks, and can choose the wrong order."], "caution": "Some of these results are doubtful; see the notes after them.", "structure": {"cell": {"a": 4.994, "c": 8.134}, "sites": [["Ti", "4f", "1/3", "2/3", 0.0681], ["Mn", "6h", 0.8273, 0.6546, 0.25], ["Al", "2a", 0, 0, 0]], "relaxed_in": "r²SCAN", "starting_structure": "a guess, made by putting other elements into a known structure and scaling its cell"}, "values": {"neel_temperature_K": null, "mean_field_temperature_K": null, "curie_weiss_temperature_K": 1820, "model_keeps_the_order": false, "magnon_bandwidth_meV": null, "mean_spins_by_hirshfeld_partitioning_μB": {"Mn": 2.85}, "chief_couplings": [{"pair": "Mn–Mn", "distance_Å": 2.41, "neighbours": 1.33, "spins": "opposed", "J_meV": -69.2}, {"pair": "Mn–Mn", "distance_Å": 2.41, "neighbours": 0.667, "spins": "parallel", "J_meV": 68.6}, {"pair": "Mn–Mn", "distance_Å": 2.59, "neighbours": 1.33, "spins": "opposed", "J_meV": -37.4}, {"pair": "Mn–Mn", "distance_Å": 2.59, "neighbours": 0.667, "spins": "parallel", "J_meV": 7.6}, {"pair": "Mn–Mn", "distance_Å": 4.33, "neighbours": 8, "spins": "half opposed", "J_meV": {"from": 17.3, "to": 26.8}}, {"pair": "Mn–Mn", "distance_Å": 4.96, "neighbours": 1.33, "spins": "opposed", "J_meV": 8.6}, {"pair": "Mn–Mn", "distance_Å": 4.96, "neighbours": 1.33, "spins": "opposed", "J_meV": 5.4}, {"pair": "Mn–Mn", "distance_Å": 4.96, "neighbours": 1.33, "spins": "opposed", "J_meV": -0.5}, {"pair": "Mn–Mn", "distance_Å": 4.99, "neighbours": 6, "spins": "parallel", "J_meV": {"from": -1.6, "to": 25.3}}, {"pair": "Mn–Mn", "distance_Å": 5.55, "neighbours": 2.67, "spins": "parallel", "J_meV": 21.8}, {"pair": "Mn–Mn", "distance_Å": 5.55, "neighbours": 5.33, "spins": "half opposed", "J_meV": 11.5}, {"pair": "Mn–Mn", "distance_Å": 6.97, "neighbours": 0.667, "spins": "opposed", "J_meV": 10.8}, {"pair": "Mn–Mn", "distance_Å": 6.97, "neighbours": 1.33, "spins": "opposed", "J_meV": 6.5}]}, "ground_state": {"method": "r²SCAN", "program": "dft", "energy_above_hull_meV_per_atom": null, "magnetic_order": "antiferromagnetic"}, "notes_on_the_results": {"notes": ["The state that began with all its spins parallel has lost its moments, and lies 181 meV per spin above this order in r²SCAN, which is far more than parallel spins do in the model. So its spins don't follow the model, and none of these values can be relied on.", "In this calculation it is a metal. The moment on Ti (0.45 μB) counts as induced, and not as a spin. Induced moments are by Hirshfeld's partitioning. The spins of Mn are given the atoms' own moments, by Hirshfeld's partitioning, since the DFT code's figure for the moment that turns with each is much smaller, or of the other sign. The magnons depend on that choice, and are rough.", "All of one atom's couplings add up to: Mn +257 meV. In such a sum each counts as positive where it favours this order. The model fades them out between 12 and 24 Å, and each sum is of the faded ones, though the chief couplings are given whole. Pairs that the crystal's symmetry relates have different couplings in this order, which no Heisenberg model on a rigid lattice would give. One cause may be that the order strains the cell, so that the pairs' lengths differ from those listed by up to 0.14 Å. The couplings are therefore averaged, and then add up to: Mn +110 meV. In the model, parallel spins lie 181 meV per spin below this order, with the structure held.", "Cooled in UppASD, the model ends in another collinear order, 180 meV per spin below this order. That gain is 76.7% of the cooled state's energy. In that state the Mn–Mn pairs at 4.33 Å that are opposed in this order have a mean cosine of +1.00, and the Mn–Mn pairs at 5.55 Å that are opposed in this order have a mean cosine of +1.00. That is for the averaged couplings. With those that were calculated, a small turn lowers this order's energy markedly, so a canted state or another order may lie lower.", "In a classical Monte Carlo (UppASD) the cooled state orders at 1680 K, against 1820 K in mean field. Since that state isn't the collinear order that was calculated, neither of its temperatures is given as a value. Couplings from small turns may not hold so far from the calculated order, so they suggest only that turning some spins would lower it.", "The response is on a k-mesh of 500 points, with a smearing of 0.1 eV.", "A metal's distant couplings converge slowly. In our test on 142 metals of up to 16 atoms, by the force theorem, a k-mesh 1.5 times as fine, with the couplings faded out by 36 Å, changed the mean-field temperature by a median 1%. It changed those stiffnesses and magnon speeds that we would give as values by a median 3%, and one in ten by over 14%, and it reversed the order's stability against small turns in 9 of the metals.", "The remaining notes are on the crystal's structure and ground state.", "The energy above the hull isn't given, since it didn't pass our checks.", "In its magnetic order, a distortion strains the crystal by up to 3.0% and shifts atoms by up to 0.04 Å, which is averaged out in the structure that is given."]}, "run_times": {"this_property": ["r²SCAN single point (12 atoms, 96 k-points, spin-polarised, light settings): 15 s on 4 vCPUs (AMD EPYC).", "r²SCAN single point with exchange couplings (12 atoms, 500 k-points, spin-polarised): 24 min on 16 vCPUs (Intel Xeon).", "UppASD, classical Heisenberg Monte Carlo temperature scan with the model's ground state (6 spins and 5,948 couplings per cell, supercells of some thousands of spins): 9.3 min on 4 vCPUs (Intel Xeon).", "Together these used 7.1 vCPU-hours."]}}